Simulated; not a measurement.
{"material": "P-62m TaN(10-11) on P4₂/nmc ZrO₂(100)", "family": "metals on semiconductors and insulators", "design": {"substrate": "ZrO2 P4_2/nmc", "film": "TaN", "fit": 1}, "method": "One abrupt interface between two stoichiometric slabs in vacuum, at 0 K, with the film strained to the substrate. Indices are on the axes of each space group's standard setting. Each crystal was relaxed beforehand in r²SCAN+rVV10 in VASP. The learned potential PET-MAD ranked its faces and endings, and with D3 chose the arrangement, and but for magnetic metals and some other magnets set the film's thinning and inner displacements and each slab's far face, which DFT holds as they are. r²SCAN+rVV10 in our DFT code (PAW, 480 eV, dipole correction) relaxed up to 6 Å on each side of the interface, and the same atoms of each slab alone, for up to three pairs of endings. The values are those of the pair with the highest work of separation less the cost of its two cuts, which is the potential's less what the bare slabs gain in DFT. Band edges are those of the unstrained bulk crystals in HSE06, plus any spin–orbit shift from r²SCAN in VASP, lined up by the atoms' potentials in each slab's middle, and followed to the interface along any field there.", "check_against_measurements": {"summary": "The barriers were compared with published measurements on 249 pairs, whatever face was measured and with a pair's two barriers related by its measured gap, and were 0.45 eV off for electrons and 0.53 for holes (root mean square), with the largest misses on wide gaps. Their differences between two substrates under one metal beat predicting none, though for electrons only narrowly without the gaps of over 5 eV, but those between two metals on one substrate didn't: they were 0.44 eV off against 0.38, though 70% of those measured at 0.2 eV or more had the right sign. The works were compared with those of 62 pairs, mostly from liquid drops on ceramics or glass and then raised by 28% (the median by which the solid metals' calculated surface energies exceed their liquids' measured surface tensions), and were 0.76 J/m² too high on average, most of all on nitrides, SiC and diamond, and their differences were worse than predicting none (1.04 against 0.54 J/m²). The dipole is unchecked. Where two metals' barriers were calculated to differ by 0.65 eV or more, the measured difference was typically a third of that, so a ranking of metals is the calculation's, and may not hold in real contacts. The 25 electron barriers that were calculated at 0.6 eV or less, with 1.5 eV or more for holes, were 0.5 eV too low on average. About a fifth of the library was added after this comparison: most of its magnets, ordered alloys and semimetals, every crystal of over 24 atoms, and those with Pr, Nd or a noble gas. Eleven electron barriers with those metals, seven of them Cr's, were then 0.77 eV off, or 0.43 without Cr on BN, which was 2.2 eV too low. Three more were stopped unfinished.", "properties": {"electron barrier": {"bar": "missed, with an error in a change of substrate of 0.63 eV, against a bar of 0.40 and 1.31 for predicting no change", "least_change_taken_as_resolved": "0.65 eV"}, "hole barrier": {"bar": "missed, with an error in a change of substrate of 0.80 eV, against a bar of 0.40 and 1.71 for predicting no change", "least_change_taken_as_resolved": "0.8 eV"}}, "failed": {"a barrier's change between two metals on one substrate": "an error of 0.44 eV, against a bar of 0.40 and 0.38 for predicting no change", "work of separation": "an error in a change of 1.04 J/m², against a bar of 0.45 and 0.54 for predicting no change"}}, "known_limit": "Against measurements of liquid metals on crystals with a gap, this method's works of separation did worse than predicting no change. They are those of ideal, clean faces, and can be many times the measured ones, above all on diamond, SiC and nitrides.", "warnings": ["Nothing tests how far the two crystals would react in time, or whether this interface could be grown. Other faces, endings or oxygen contents can give very different values."], "substrate": {"formula": "ZrO2", "space_group": "P4_2/nmc", "lattice_lengths_A": [3.596, 3.596, 5.201], "face": "(100)", "cells_in_the_ending": 1, "outer_planes_before_relaxing": "ZrO₂, ZrO₂ at 1.8 Å", "on_the_relaxed_bare_face": "each element's outermost atom lies at a depth of 0.0 Å for O and 0.3 Å for Zr", "hse06_gap_eV": 5.69, "r2scan_rvv10_gap_without_spin_orbit_coupling_eV": 4.58, "spin_orbit_coupling_included": true, "bare_ionisation_energy_eV": 7.11, "bare_electron_affinity_eV": 1.41}, "film": {"formula": "TaN", "space_group": "P-62m", "lattice_lengths_A": [5.193, 5.193, 2.905], "face": "(10-11)", "cells_in_the_ending": 1, "outer_planes_before_relaxing": "N, Ta at 0.6 Å, TaN at 1.0 Å, Ta at 1.4 Å", "on_the_relaxed_bare_face": "each element's outermost atom lies at a depth of 0.0 Å for N and 0.6 Å for Ta", "note": "The lattice lengths are the unstrained crystal's, and the bare levels the strained film's.", "bare_work_function_eV": 4.08}, "fit": "2 cells of TaN(10-11) on 3 of ZrO₂(100), with [1-210] along [001], in 56.1 Å² and 159 atoms; the film is strained by +0.8% and +0.2% in the plane and −0.1% along its normal", "values": {"electron_barrier_eV": 1.34, "hole_barrier_eV": 4.35, "work_of_separation_J_per_m2": 1.89, "shortest_distance_across_A": 2.03, "interface_dipole_eV": 1.33}, "standard_errors": {}, "definitions": {"electron_barrier_eV": "The substrate's conduction edge less the Fermi level.", "hole_barrier_eV": "The Fermi level less the substrate's valence edge.", "work_of_separation_J_per_m2": "The energy to part the interface into two relaxed slabs, with the film still strained.", "shortest_distance_across_A": "The shortest distance between an atom of the substrate and one of the film.", "interface_dipole_eV": "How far joining raises the film's levels against the substrate's, from where a common vacuum level puts them."}, "search": ["the learned potential PET-MAD, with D3's dispersion, relaxed 32 placings, and has a work of separation of 2.04 J/m² for this one", "ZrO₂ ends, before relaxing and in one cell of its face, in ZrO₂, ZrO₂ at 1.8 Å", "TaN ends, before relaxing and in one cell of its face, in N, Ta at 0.6 Å, TaN at 1.0 Å, Ta at 1.4 Å"], "other_endings": [], "bonding": "shortest distance across 2.03 Å (Ta–O, the film's atom first); contacts within 1.17 times their covalent radii and 0.7 Å of both atoms' shortest: Ta–O 5.3 per nm² at 2.03–2.08 Å, N–Zr 5.3 per nm² at 2.11–2.83 Å, Ta–Zr 1.8 per nm² at 3.19 Å", "structure": {"cell_A": [[0.0, 5.201, 0.0], [-10.788, 0.0, 0.0], [0.0, 0.0, 44.8]], "symbols": "Zr O O Zr O O Zr O O Zr O O Zr O O Zr O O Zr O O Zr O O Zr O O Zr O O Zr O O Zr O O Zr O O Zr O O Zr O O Zr O O Zr O O Zr O O Zr O O Zr O O Zr O O Zr O O Zr O O Zr O O Zr O O Zr O O Zr O O Zr O O Zr O O Zr O O Zr O O Zr O O Zr O O N Ta Ta N Ta N N Ta Ta N Ta N N Ta Ta N Ta N N Ta Ta N Ta N N Ta Ta N Ta N N Ta Ta N Ta N N Ta Ta N Ta N N Ta Ta N Ta N N Ta Ta N Ta N N Ta Ta N Ta N", "substrate_atoms": 99, "positions_from_the_learned_potential_A": [[-7.19, 2.11, 7.06], [-5.39, 0.98, 6.72], [-5.39, 3.43, 6.77], [-5.39, 4.76, 8.32], [-7.19, 0.75, 8.58], [-7.19, 3.39, 8.61], [-7.19, 2.55, 10.54], [-5.39, 1.6, 10.54], [-5.4, 4.19, 10.39], [-5.39, 0.0, 12.23], [-7.19, 1.04, 12.23], [-7.19, 3.64, 12.23], [-7.19, 2.6, 14.03], [-5.39, 1.56, 14.03], [-5.39, 4.16, 14.03], [-5.39, 0.0, 15.82], [-7.19, 1.04, 15.82], [-7.19, 3.64, 15.82], [-7.19, 2.6, 17.62], [-5.39, 1.56, 17.62], [-5.39, 4.16, 17.62], [-5.39, 0.0, 19.42], [-7.19, 1.04, 19.42], [-7.19, 3.64, 19.42], [-7.25, 2.54, 21.11], [-5.43, 1.47, 21.21], [-5.44, 4.03, 21.25], [-5.21, 5.02, 22.98], [-7.06, 0.61, 23.21], [-7.66, 3.2, 23.09], [-6.94, 2.16, 24.64], [-5.06, 1.17, 25.18], [-5.42, 3.58, 24.36], [-3.6, 2.11, 7.06], [-1.8, 0.98, 6.72], [-1.8, 3.43, 6.77], [-1.8, 4.76, 8.32], [-3.59, 0.75, 8.58], [-3.6, 3.39, 8.61], [-3.59, 2.55, 10.54], [-1.8, 1.6, 10.54], [-1.8, 4.19, 10.39], [-1.8, 0.0, 12.23], [-3.6, 1.04, 12.23], [-3.6, 3.64, 12.23], [-3.6, 2.6, 14.03], [-1.8, 1.56, 14.03], [-1.8, 4.16, 14.03], [-1.8, 0.0, 15.82], [-3.6, 1.04, 15.82], [-3.6, 3.64, 15.82], [-3.6, 2.6, 17.62], [-1.8, 1.56, 17.62], [-1.8, 4.16, 17.62], [-1.8, 0.0, 19.42], [-3.6, 1.04, 19.42], [-3.6, 3.64, 19.42], [-3.62, 2.52, 21.15], [-1.78, 1.53, 21.33], [-1.65, 4.19, 21.19], [-1.77, 0.02, 22.97], [-3.66, 1.09, 22.95], [-3.36, 3.69, 22.88], [-3.52, 2.55, 24.63], [-1.77, 1.67, 24.38], [-2.71, 4.33, 25.26], [-0.0, 2.11, 7.06], [-8.99, 0.98, 6.72], [-8.99, 3.43, 6.77], [-8.99, 4.76, 8.32], [-10.79, 0.75, 8.58], [-0.0, 3.39, 8.61], [-10.78, 2.55, 10.54], [-8.99, 1.6, 10.54], [-8.99, 4.19, 10.39], [-8.99, 0.0, 12.23], [0.0, 1.04, 12.23], [0.0, 3.64, 12.23], [0.0, 2.6, 14.03], [-8.99, 1.56, 14.03], [-8.99, 4.16, 14.03], [-8.99, 0.0, 15.82], [0.0, 1.04, 15.82], [0.0, 3.64, 15.82], [0.0, 2.6, 17.62], [-8.99, 1.56, 17.62], [-8.99, 4.16, 17.62], [-8.99, 0.0, 19.42], [0.0, 1.04, 19.42], [0.0, 3.64, 19.42], [-10.74, 2.63, 21.19], [-8.98, 1.58, 21.12], [-9.06, 4.19, 21.28], [-9.0, 4.82, 23.35], [-10.62, 0.84, 23.04], [-0.07, 3.5, 23.18], [-10.63, 2.13, 24.79], [-8.81, 1.2, 24.93], [-9.42, 3.84, 25.24], [-8.74, 0.1, 38.08], [-10.37, 4.36, 37.48], [-1.86, 1.72, 37.2], [-1.66, 4.93, 37.29], [-9.08, 1.74, 36.83], [-0.28, 2.7, 36.3], [-10.21, 0.13, 35.71], [-1.26, 4.32, 35.19], [-8.69, 4.31, 34.8], [-8.72, 2.28, 34.79], [-10.78, 1.73, 34.39], [-1.83, 2.74, 33.84], [-0.99, 0.13, 33.3], [-8.24, 1.72, 32.76], [-10.3, 4.32, 32.34], [-10.32, 2.29, 32.35], [-1.59, 1.72, 31.93], [-8.82, 0.15, 31.42], [-2.58, 0.12, 30.81], [-9.84, 1.74, 30.33], [-1.08, 4.34, 29.89], [-1.13, 2.32, 29.93], [-8.58, 4.33, 29.56], [-10.38, 0.19, 28.99], [-9.59, 2.75, 28.46], [-0.72, 1.84, 27.86], [-2.44, 4.38, 27.19], [-8.13, 4.87, 27.55], [-10.13, 4.31, 27.06], [-0.73, 0.37, 26.49], [-3.34, 2.7, 38.08], [-4.98, 1.76, 37.48], [-7.25, 4.32, 37.2], [-7.06, 2.33, 37.29], [-3.68, 4.34, 36.83], [-5.67, 0.1, 36.3], [-4.81, 2.73, 35.71], [-6.66, 1.72, 35.19], [-3.3, 1.71, 34.8], [-3.32, 4.88, 34.79], [-5.39, 4.33, 34.39], [-7.23, 0.13, 33.84], [-6.39, 2.73, 33.3], [-2.85, 4.32, 32.76], [-4.9, 1.72, 32.34], [-4.93, 4.89, 32.35], [-6.97, 4.32, 31.95], [-3.43, 2.72, 31.38], [-7.99, 2.74, 30.9], [-4.41, 4.29, 30.27], [-6.52, 1.7, 29.93], [-6.47, 4.86, 29.94], [-3.16, 1.71, 29.41], [-5.01, 2.7, 28.97], [-4.09, 5.19, 28.26], [-6.17, 4.24, 27.95], [-8.07, 1.62, 27.69], [-2.82, 2.36, 27.29], [-4.99, 1.59, 27.18], [-6.71, 2.64, 26.69]], "relaxed_positions_A": [[-7.19, 2.11, 7.06], [-5.39, 0.98, 6.72], [-5.39, 3.43, 6.77], [-5.39, 4.76, 8.32], [-7.19, 0.75, 8.58], [-7.19, 3.39, 8.61], [-7.19, 2.55, 10.54], [-5.39, 1.6, 10.54], [-5.4, 4.19, 10.39], [-5.39, 0.0, 12.23], [-7.19, 1.04, 12.23], [-7.19, 3.64, 12.23], [-7.19, 2.6, 14.03], [-5.39, 1.56, 14.03], [-5.39, 4.16, 14.03], [-5.39, 0.0, 15.82], [-7.19, 1.04, 15.82], [-7.19, 3.64, 15.82], [-7.19, 2.6, 17.62], [-5.39, 1.56, 17.62], [-5.39, 4.16, 17.62], [-5.39, 0.0, 19.42], [-7.19, 1.04, 19.42], [-7.19, 3.64, 19.42], [-7.25, 2.55, 21.14], [-5.42, 1.51, 21.18], [-5.45, 4.07, 21.24], [-5.22, 5.06, 22.98], [-7.07, 0.68, 23.13], [-7.68, 3.24, 23.08], [-6.95, 2.19, 24.64], [-5.06, 1.21, 25.1], [-5.45, 3.61, 24.32], [-3.6, 2.11, 7.06], [-1.8, 0.98, 6.72], [-1.8, 3.43, 6.77], [-1.8, 4.76, 8.32], [-3.59, 0.75, 8.58], [-3.6, 3.39, 8.61], [-3.59, 2.55, 10.54], [-1.8, 1.6, 10.54], [-1.8, 4.19, 10.39], [-1.8, 0.0, 12.23], [-3.6, 1.04, 12.23], [-3.6, 3.64, 12.23], [-3.6, 2.6, 14.03], [-1.8, 1.56, 14.03], [-1.8, 4.16, 14.03], [-1.8, 0.0, 15.82], [-3.6, 1.04, 15.82], [-3.6, 3.64, 15.82], [-3.6, 2.6, 17.62], [-1.8, 1.56, 17.62], [-1.8, 4.16, 17.62], [-1.8, 0.0, 19.42], [-3.6, 1.04, 19.42], [-3.6, 3.64, 19.42], [-3.61, 2.54, 21.16], [-1.77, 1.58, 21.29], [-1.64, 4.23, 21.2], [-1.78, 0.03, 23.06], [-3.64, 1.11, 22.92], [-3.38, 3.73, 22.85], [-3.53, 2.6, 24.61], [-1.76, 1.7, 24.38], [-2.67, 4.36, 25.19], [-0.0, 2.11, 7.06], [-8.99, 0.98, 6.72], [-8.99, 3.43, 6.77], [-8.99, 4.76, 8.32], [-10.79, 0.75, 8.58], [-0.0, 3.39, 8.61], [-10.78, 2.55, 10.54], [-8.99, 1.6, 10.54], [-8.99, 4.19, 10.39], [-8.99, 0.0, 12.23], [0.0, 1.04, 12.23], [0.0, 3.64, 12.23], [0.0, 2.6, 14.03], [-8.99, 1.56, 14.03], [-8.99, 4.16, 14.03], [-8.99, 0.0, 15.82], [0.0, 1.04, 15.82], [0.0, 3.64, 15.82], [0.0, 2.6, 17.62], [-8.99, 1.56, 17.62], [-8.99, 4.16, 17.62], [-8.99, 0.0, 19.42], [0.0, 1.04, 19.42], [0.0, 3.64, 19.42], [-10.75, 2.64, 21.23], [-8.99, 1.61, 21.08], [-9.06, 4.22, 21.27], [-8.99, 4.85, 23.35], [-10.62, 0.86, 23.02], [-0.06, 3.52, 23.18], [-10.61, 2.16, 24.8], [-8.8, 1.19, 24.93], [-9.39, 3.83, 25.24], [-8.77, 0.08, 38.06], [-10.4, 4.34, 37.46], [-1.89, 1.7, 37.18], [-1.69, 4.91, 37.27], [-9.11, 1.72, 36.8], [-0.31, 2.68, 36.28], [-10.24, 0.11, 35.69], [-1.29, 4.3, 35.17], [-8.72, 4.29, 34.78], [-8.75, 2.26, 34.77], [-10.81, 1.7, 34.37], [-1.86, 2.71, 33.81], [-1.02, 0.11, 33.27], [-8.27, 1.7, 32.73], [-10.33, 4.3, 32.32], [-10.35, 2.27, 32.32], [-1.62, 1.7, 31.91], [-8.84, 0.13, 31.4], [-2.62, 0.12, 30.81], [-9.88, 1.71, 30.31], [-1.12, 4.32, 29.88], [-1.15, 2.29, 29.9], [-8.61, 4.31, 29.54], [-10.4, 0.16, 28.97], [-9.62, 2.74, 28.47], [-0.7, 1.75, 27.84], [-2.53, 4.33, 27.21], [-8.14, 4.86, 27.57], [-10.14, 4.33, 27.07], [-0.84, 0.26, 26.51], [-3.37, 2.68, 38.06], [-5.01, 1.74, 37.46], [-7.28, 4.3, 37.18], [-7.09, 2.31, 37.27], [-3.71, 4.32, 36.8], [-5.7, 0.08, 36.28], [-4.84, 2.71, 35.69], [-6.69, 1.7, 35.17], [-3.33, 1.69, 34.78], [-3.35, 4.86, 34.77], [-5.42, 4.31, 34.37], [-7.26, 0.11, 33.81], [-6.42, 2.71, 33.27], [-2.88, 4.3, 32.73], [-4.93, 1.7, 32.32], [-4.96, 4.87, 32.32], [-6.99, 4.3, 31.93], [-3.46, 2.72, 31.36], [-8.02, 2.72, 30.88], [-4.44, 4.28, 30.25], [-6.53, 1.68, 29.93], [-6.51, 4.84, 29.91], [-3.19, 1.7, 29.4], [-5.05, 2.7, 28.94], [-4.12, 5.23, 28.29], [-6.16, 4.29, 27.88], [-8.13, 1.62, 27.63], [-2.78, 2.3, 27.32], [-5.01, 1.57, 27.14], [-6.72, 2.66, 26.69]], "largest_force_eV_per_A": 0.048}, "run_times": ["structure search with the learned potential PET-MAD and D3 (159 atoms): 301 s on 16 vCPUs (AMD EPYC).", "r²SCAN+rVV10 potentials and edges of a bulk crystal in our DFT code (6 atoms): 4 s on 16 vCPUs (AMD EPYC).", "HSE06 band edges of a bulk crystal in our DFT code (6 atoms): 6 s on 16 vCPUs (AMD EPYC).", "r²SCAN+rVV10 relaxation of a slab in our DFT code, 3 runs (60 to 159 atoms): 76 to 716 s each on 16 vCPUs (Intel Xeon).", "r²SCAN+rVV10 single point of a slab in our DFT code, 3 runs (60 to 159 atoms): 115 to 440 s each on 16 vCPUs (Intel Xeon)."]}